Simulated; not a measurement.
{"formula": "NiPd2As2", "space_group": "Ibam", "property": "orbital make-up of the electronic states", "method": {"name": "r²SCAN, with Löwdin's projections of the states", "program": "our DFT code", "known_error": "In our tests on 61 crystals, our DFT code and VASP agreed within 0.05 eV on a centre and 1 point on a share nine times in ten, but another choice of orbitals often changes a share by 10 to 60% of itself, and typically moves a centre by 0.1 eV, or by 0.3 for an early metal's d and 0.7 for a metal's p."}, "notes": ["Our DFT code projects the states on free atoms' orbitals, made orthogonal by Löwdin's method, and our own script averages over energy, so counts and shares are approximate.", "A shell's centre is the mean energy of the middle 80% of its filled states, over all its element's atoms, and its marks are the means around their 10% and 90% points. Its count includes its share of the bonds, so a formally empty shell has one too.", "Energies are from the Fermi level, and states are counted down to −12 eV, or −17 for As 4s and As 4p. A shell may have gaps between its marks, so its centre is a mean and needn't be a level. Weight in a distant band can pull a mark far out, and the centre too.", "Densities of states are of both spins, and are converged to about 5%, except beside narrow peaks and in dips. Those at the Fermi level are averaged over about 0.1 eV, so beside a steep edge they take in its tail.", "The rest of the states lies in shells that aren't named, such as most elements' outer s, or in no orbital, as between the atoms. Most metals' empty p shells aren't projected on, so their neighbours' counts and shares take in part of that weight."], "values": {"filled_shells": {"Ni 3d": {"electrons_per_atom": 8.8, "centre_eV": -2.22, "lower_mark_eV": -4.3, "upper_mark_eV": -1.0}, "Pd 4d": {"electrons_per_atom": 9.2, "centre_eV": -3.3, "lower_mark_eV": -5.3, "upper_mark_eV": -1.5}, "As 4s": {"electrons_per_atom": 1.7, "centre_eV": -11.38, "lower_mark_eV": -12.8, "upper_mark_eV": -3.8}, "As 4p": {"electrons_per_atom": 3.5, "centre_eV": -4.17, "lower_mark_eV": -6.3, "upper_mark_eV": -0.8}}, "states_at_the_fermi_level_per_eV_per_atom": 0.39, "mean_states_per_eV_per_atom_in_ranges_from_the_fermi_level": {"−1.5 to 0 eV": 0.79, "−0.3 to 0 eV": 0.46, "0 to 0.3 eV": 0.3, "0 to 1.5 eV": 0.38}, "shares_at_the_fermi_level_percent": {"As 4p": 42, "Pd 4d": 25, "Ni 3d": 23, "As 4s": 3, "the rest": 8}, "states_at_the_fermi_level_per_eV_per_atom_of_its_element": {"Ni 3d": 0.44, "Pd 4d": 0.24, "As 4s": 0.033, "As 4p": 0.41}}, "structure": {"cell": {"a": 6.042, "b": 10.403, "c": 4.884}, "sites": [["Ni", "4a", 0, 0, 0.25], ["Pd", "8j", 0.1343, 0.3879, 0], ["As", "8j", 0.2231, 0.1432, 0]], "relaxed_in": "r²SCAN", "starting_structure": "a guess, made by putting other elements into another crystal's structure, and relaxing or resizing it with learned potentials"}, "ground_state": {"method": "r²SCAN", "program": "our DFT code", "energy_above_hull_meV_per_atom": 0, "magnetic_order": "none"}, "notes_on_the_results": {"notes": ["Within 1.5 eV of the Fermi level the density of states, per eV and atom and averaged over about 0.1 eV, is highest (1.41) at −1.40 eV. Within 1.5 eV of the Fermi level it is lowest (0.26) at +0.35 eV."]}, "run_times": {"this_property": ["Our DFT code, r²SCAN single point with density of states (10 atoms, 8×8×8 k-mesh, 15×15×15 k-mesh for the density of states): 44 s on 16 vCPUs (AMD EPYC)."]}}